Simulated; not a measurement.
{"formula": "Ta10W", "space_group": "C2/m", "property": "Bader charges", "method": {"name": "r²SCAN, with Bader's analysis of the density", "program": "our DFT code", "known_error": "In our tests on over 100 crystals, our DFT code's and VASP's mean charges of an element differed by 0.01 e in the median, and by about 0.3 e at most, in perchlorates, where our DFT code's match a calculation with all the electrons."}, "notes": ["Sites are numbered by element in the order of the structure's list, and are given only where an element's atoms differ by 0.05 e or more.", "A Bader charge is not an oxidation state: in a salt it's usually smaller, and in an alloy it also counts how the atoms share the space.", "Our own script averages the atoms' charges, and gives any maximum of the density on a bond between two like atoms of a non-metal or metalloid to those atoms.", "Electrons between the atoms, as in an electride, count as an atom's unless the density has a maximum there.", "The values leave out spin–orbit coupling."], "values": {"mean_charges_e": {"Ta": 0.1, "W": -0.96}, "charges_of_unlike_sites_e": {"Ta1": 0.12, "Ta2": 0.1, "Ta3": 0.01, "Ta4": 0.21, "Ta5": 0.04}, "mean_basin_volumes_Å3": {"Ta": 17.5, "W": 20.5}}, "structure": {"cell": {"a": 13.58, "b": 4.657, "c": 7.156, "beta": 120}, "sites": [["Ta", "4i", 0.0892, 0, 0.4467], ["Ta", "4i", 0.18, 0, 0.9099], ["Ta", "4i", 0.274, 0, 0.3669], ["Ta", "4i", 0.3667, 0, 0.8225], ["Ta", "4i", 0.4534, 0, 0.2754], ["W", "2a", 0, 0, 0]], "relaxed_in": "r²SCAN", "starting_structure": "a guess, made by putting other elements into another crystal's structure, and relaxing or resizing it with learned potentials"}, "ground_state": {"method": "r²SCAN", "program": "our DFT code", "energy_above_hull_meV_per_atom": 13, "magnetic_order": "none"}, "run_times": {"this_property": ["Our DFT code, r²SCAN single point with Bader charges (11 atoms, 525 k-points): 19 s on 16 vCPUs (AMD EPYC)."]}}